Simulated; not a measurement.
{"stack": "amorphous Al₂O₃ on amorphous InGaZn₄O₇", "model": "The clean cell has 273 atoms and is 11.0 × 11.0 Å in the plane. It repeats 14 Å of amorphous InGaZn₄O₇ and 11 Å of amorphous Al₂O₃, with no vacuum. The periodic stack has 14 Å of amorphous InGaZn₄O₇ and 11 Å of amorphous Al₂O₃, with two abrupt interfaces and no hydrogen. Both glasses were melted and quenched together, with walls to keep their cations from mixing, on the learned potential NEP89, and then annealed on the learned potential PET-MAD, while a restraint kept the layers from polarising along the normal. This one was chosen from 10 that r²SCAN relaxed, by their energies, gaps, built-in fields and odd coordinations. r²SCAN aged it by keeping whichever of 490 local disturbances lowered it, and relaxed its atoms and its period at a fixed area. The disorder of so small a cell leaves a built-in field of about 0.6 V/nm in the amorphous Al₂O₃, in r²SCAN. It is one model of many possible local structures.", "method": "Plane-wave PAW DFT, with waves that fade out about a cutoff of 510 eV and end at 561, the one k-point (¼, ¼, ¼) and 0.01 eV of Gaussian smearing. The meta-GGA r²SCAN and the screened hybrid HSE06 each relaxed all the atoms, at a fixed lattice. A layer's band edges are calculated apart, in the same functional on a k-mesh, and lined up by the potential at its inner atoms. They are the bulk material's, and lack a thin layer's confinement, though a monolayer's are those of the lone sheet. A crystal's have r²SCAN's shift from spin–orbit coupling, which nothing else has, and a glass's lie in the tails of its bands. The edges of amorphous InGaZn₄O₇ are the mean highest filled and lowest empty levels of 6 bulk cells of about 100 atoms. They lie in its bands' tails, lack spin–orbit coupling, and in HSE06 scatter by 0.11 and 0.04 eV. Learned potentials quenched those cells, which were picked from more for a low energy and a wide gap, and DFT relaxed them. The edges of amorphous Al₂O₃ are the mean highest filled and lowest empty levels of 6 bulk cells of about 110 atoms. They lie in its bands' tails, lack spin–orbit coupling, and in HSE06 scatter by 0.16 and 0.10 eV. Learned potentials quenched those cells, which were picked from more for a low energy and a wide gap, and DFT relaxed them.", "known_errors": "Against 36 measured valence offsets at insulators, HSE06 was 0.73 eV off on average (36% of their size), mostly too low. That missed our marks, but beat predicting no change between like cases. Against 21 measured barriers for electrons, counted from either edge of the channel, HSE06 was 0.62 eV off on average (19% of their size). That missed our marks, but beat predicting no change between like cases. Laboratories differ by over 1 eV on several of these pairs, and many samples have an interlayer that these stacks lack. So small an interface with a glass has a dipole of its own: over the unstrained models of SiO₂ on Si(001), HSE06's barrier for holes runs from 3.4 to 4.1 eV, a range of 18%.", "band_offsets": [{"at": "interface 1, amorphous InGaZn₄O₇ under amorphous Al₂O₃", "from": "amorphous InGaZn₄O₇", "into": "amorphous Al₂O₃", "barrier for holes, eV": {"HSE06": -0.15, "HISS": -0.06, "TASK": -0.02, "r²SCAN": -0.1}, "barrier for electrons, eV": {"HSE06": 3.11, "HISS": 3.18, "TASK": 3.89, "r²SCAN": 3.15}}, {"at": "interface 2, amorphous InGaZn₄O₇ over amorphous Al₂O₃", "from": "amorphous InGaZn₄O₇", "into": "amorphous Al₂O₃", "barrier for holes, eV": {"HSE06": 0.1, "HISS": 0.2, "TASK": 0.29, "r²SCAN": 0.14}, "barrier for electrons, eV": {"HSE06": 2.86, "HISS": 2.91, "TASK": 3.58, "r²SCAN": 2.91}}], "layers": [{"material": "amorphous InGaZn₄O₇", "heights_angstrom": [0.0, 14.1], "bulk_gap_eV": {"HSE06": 2.47, "HISS": 3.4, "TASK": 2.25, "r²SCAN": 1.32}, "HSE06's slope of an electron's energy along z, eV/nm, by a fit that is drawn towards zero where the sites scatter": 0.28}, {"material": "amorphous Al₂O₃", "heights_angstrom": [14.1, 25.5], "bulk_gap_eV": {"HSE06": 5.44, "HISS": 6.51, "TASK": 6.12, "r²SCAN": 4.37}, "HSE06's slope of an electron's energy along z, eV/nm, by a fit that is drawn towards zero where the sites scatter": -0.57}], "this_cell's_own_gap_at_its_k_point_eV": {"HSE06": 3.01, "HISS": 3.8, "TASK": 2.71, "r²SCAN": 1.82}, "structure_in_HSE06": {"lattice_angstrom": [[11.0, 0.0, 0.0], [0.0, 11.0, 0.0], [0.0, 0.0, 25.523]], "symbols": ["Ga", "Ga", "Ga", "Ga", "Ga", "Ga", "Ga", "Ga", "Ga", "Ga", "Ga", "In", "In", "In", "In", "In", "In", "In", "In", "In", "In", "In", "Zn", "Zn", "Zn", "Zn", "Zn", "Zn", "Zn", "Zn", "Zn", "Zn", "Zn", "Zn", "Zn", "Zn", "Zn", "Zn", "Zn", "Zn", "Zn", "Zn", "Zn", "Zn", "Zn", "Zn", "Zn", "Zn", "Zn", "Zn", "Zn", "Zn", "Zn", "Zn", "Zn", "Zn", "Zn", "Zn", "Zn", "Zn", "Zn", "Zn", "Zn", "Zn", "Zn", "Zn", "O", "O", "O", "O", "O", "O", "O", "O", "O", "O", "O", "O", "O", "O", "O", "O", "O", "O", "O", "O", "O", "O", "O", "O", "O", "O", "O", "O", "O", "O", "O", "O", "O", "O", "O", "O", "O", "O", "O", "O", "O", "O", "O", "O", "O", "O", "O", "O", "O", "O", "O", "O", "O", "O", "O", "O", "O", "O", "O", "O", "O", "O", "O", "O", "O", "O", "O", "O", "O", "O", "O", "O", "O", "O", "O", "O", "O", "Al", "Al", "Al", "Al", "Al", "Al", "Al", "Al", "Al", "Al", "Al", "Al", "Al", "Al", "Al", "Al", "Al", "Al", "Al", "Al", "Al", "Al", "Al", "Al", "Al", "Al", "Al", "Al", "Al", "Al", "Al", "Al", "Al", "Al", "Al", "Al", "Al", "Al", "Al", "Al", "Al", "Al", "Al", "Al", "Al", "Al", "Al", "Al", "Al", "Al", "Al", "Al", "O", "O", "O", "O", "O", "O", "O", "O", "O", "O", "O", "O", "O", "O", "O", "O", "O", "O", "O", "O", "O", "O", "O", "O", "O", "O", "O", "O", "O", "O", "O", "O", "O", "O", "O", "O", "O", "O", "O", "O", "O", "O", "O", "O", "O", "O", "O", "O", "O", "O", "O", "O", "O", "O", "O", "O", "O", "O", "O", "O", "O", "O", "O", "O", "O", "O", "O", "O", "O", "O", "O", "O", "O", "O", "O", "O", "O", "O"], "positions_angstrom": [[6.65, 0.5, 0.49], [1.97, 3.84, 8.53], [8.43, 3.68, 11.11], [7.12, 2.42, 14.12], [5.41, 2.47, 11.4], [8.64, 10.0, 4.59], [3.06, 0.96, 3.05], [1.1, 7.26, 11.07], [10.19, 1.98, 13.13], [8.57, 0.37, 10.83], [8.12, 6.86, 5.9], [10.74, 7.93, 6.59], [6.45, 3.22, 6.18], [8.33, 8.52, 9.13], [2.15, 1.69, 10.98], [3.44, 3.86, 4.63], [7.75, 8.45, 2.1], [0.39, 4.83, 5.73], [5.72, 3.2, 2.26], [7.58, 5.83, 0.66], [8.94, 4.83, 3.63], [2.85, 9.61, 10.69], [5.71, 10.25, 10.1], [1.57, 2.7, 14.15], [0.34, 2.8, 3.15], [5.09, 8.63, 0.36], [0.04, 10.83, 8.65], [5.53, 7.28, 10.4], [0.56, 1.34, 0.18], [4.26, 0.47, 5.73], [0.41, 4.4, 11.39], [6.31, 0.64, 3.85], [5.29, 8.94, 4.44], [4.31, 3.25, 14.09], [2.61, 7.32, 5.08], [5.76, 5.72, 4.83], [2.37, 8.9, 2.61], [9.67, 5.29, 13.8], [10.52, 7.91, 0.42], [2.77, 9.59, 7.45], [9.7, 2.86, 8.55], [9.42, 1.54, 5.94], [2.24, 6.97, 0.36], [8.62, 2.29, 1.41], [8.99, 6.96, 11.73], [7.0, 2.37, 8.81], [10.49, 7.7, 3.53], [0.03, 8.58, 13.7], [4.24, 1.19, 8.58], [1.37, 5.7, 2.57], [4.69, 5.12, 7.97], [6.47, 5.3, 12.79], [3.48, 5.11, 11.24], [5.32, 8.13, 7.23], [10.25, 5.72, 8.96], [1.52, 1.66, 7.04], [2.33, 6.79, 8.24], [3.57, 4.39, 0.03], [4.47, 6.52, 2.37], [1.01, 10.32, 5.2], [4.74, 7.85, 12.98], [7.75, 9.59, 13.03], [10.79, 9.97, 11.4], [7.31, 5.63, 8.84], [6.63, 10.8, 6.91], [10.72, 10.9, 2.8], [10.87, 4.48, 2.11], [5.05, 0.41, 25.08], [6.87, 1.36, 2.1], [6.81, 6.38, 16.23], [1.8, 3.59, 6.68], [4.41, 11.02, 3.84], [6.17, 2.34, 18.21], [5.69, 1.41, 9.94], [9.54, 9.36, 2.94], [5.37, 1.46, 7.02], [8.47, 2.64, 12.9], [1.71, 5.77, 12.06], [0.92, 8.38, 4.86], [1.68, 10.69, 3.04], [7.18, 10.39, 11.38], [8.02, 1.47, 25.27], [2.18, 2.45, 3.79], [7.0, 9.73, 0.56], [6.35, 7.37, 5.56], [4.64, 4.64, 6.08], [9.03, 7.83, 15.85], [8.79, 4.47, 9.35], [0.87, 7.6, 2.09], [8.73, 6.91, 7.73], [2.36, 7.74, 9.86], [7.67, 0.42, 5.35], [2.41, 0.23, 6.21], [1.24, 9.64, 14.85], [3.0, 5.61, 1.42], [1.2, 8.81, 12.05], [4.88, 4.88, 3.3], [8.19, 2.45, 7.14], [1.96, 5.46, 4.44], [8.37, 5.55, 22.02], [1.83, 6.01, 16.0], [9.6, 4.93, 11.85], [5.6, 6.76, 8.54], [10.55, 3.75, 14.4], [0.56, 6.16, 7.42], [3.24, 7.73, 6.85], [10.44, 7.49, 23.27], [9.96, 6.3, 5.02], [9.08, 4.75, 25.12], [10.27, 0.16, 4.78], [3.84, 10.3, 8.93], [6.26, 4.05, 8.19], [5.52, 3.88, 0.16], [7.22, 10.64, 14.62], [7.8, 1.89, 15.78], [4.23, 9.99, 14.35], [0.35, 6.16, 25.41], [8.0, 6.24, 13.62], [3.12, 5.12, 9.12], [7.78, 3.98, 2.06], [2.56, 2.12, 8.9], [4.77, 8.85, 11.24], [4.95, 6.15, 11.95], [10.44, 1.56, 1.82], [10.7, 1.47, 7.6], [3.26, 9.85, 23.48], [0.95, 10.08, 22.36], [9.51, 10.13, 9.7], [7.56, 3.38, 23.4], [2.17, 0.32, 25.49], [7.58, 5.02, 5.28], [8.97, 9.95, 23.89], [3.32, 8.33, 20.98], [2.21, 10.04, 18.84], [6.54, 5.88, 24.21], [5.09, 9.74, 6.2], [0.91, 0.55, 17.07], [6.77, 9.65, 8.45], [8.66, 6.59, 2.54], [8.56, 2.05, 10.08], [3.2, 8.84, 0.77], [9.41, 8.65, 12.66], [3.71, 3.18, 11.5], [2.97, 4.44, 16.15], [2.35, 0.32, 22.58], [2.01, 6.08, 14.04], [2.03, 6.96, 20.34], [9.73, 8.97, 16.97], [3.51, 6.49, 17.41], [8.41, 10.49, 22.22], [8.18, 5.63, 20.15], [6.04, 4.22, 24.0], [5.19, 5.93, 20.08], [5.98, 7.21, 23.08], [10.01, 8.51, 20.07], [7.9, 1.66, 23.54], [0.37, 11.01, 15.57], [8.94, 0.14, 19.24], [3.28, 5.33, 22.51], [3.33, 0.34, 19.25], [1.92, 8.65, 17.84], [4.84, 1.78, 17.12], [2.86, 8.93, 14.95], [8.55, 5.37, 17.54], [9.03, 7.3, 22.19], [7.57, 7.32, 14.98], [10.2, 3.08, 19.1], [5.9, 4.78, 16.06], [8.96, 4.59, 23.34], [1.65, 3.27, 23.77], [5.05, 8.64, 20.57], [10.75, 1.43, 21.67], [10.62, 9.31, 23.36], [6.08, 10.24, 17.98], [3.62, 1.34, 0.03], [2.51, 4.19, 19.49], [7.7, 8.89, 24.55], [2.98, 8.06, 22.74], [1.62, 2.01, 17.54], [5.79, 9.77, 15.26], [7.96, 2.54, 17.53], [1.18, 10.15, 20.42], [5.74, 3.1, 19.72], [0.82, 6.36, 23.65], [4.12, 0.54, 13.42], [10.77, 3.78, 16.12], [2.12, 9.57, 24.99], [8.13, 0.18, 15.99], [10.69, 4.59, 0.33], [6.11, 0.34, 20.86], [5.07, 10.57, 23.38], [0.2, 6.71, 16.06], [4.26, 2.63, 21.85], [6.42, 7.46, 17.8], [0.57, 4.36, 21.42], [7.76, 10.81, 20.56], [3.48, 0.32, 11.82], [10.79, 4.82, 22.96], [3.94, 3.11, 20.11], [8.92, 8.62, 5.77], [9.52, 9.19, 21.64], [1.18, 10.97, 10.26], [3.18, 1.67, 14.29], [9.24, 1.13, 22.52], [0.39, 3.17, 25.09], [9.17, 4.58, 19.1], [1.14, 5.29, 20.08], [0.4, 4.02, 9.43], [7.78, 6.6, 18.57], [9.33, 7.0, 20.46], [6.36, 8.9, 16.7], [3.96, 1.86, 1.69], [5.33, 0.17, 16.56], [3.96, 1.15, 22.77], [6.19, 4.07, 14.35], [3.07, 4.73, 17.94], [1.94, 7.87, 24.21], [0.73, 8.41, 20.15], [7.54, 7.1, 10.41], [3.29, 1.54, 17.95], [4.72, 4.08, 22.82], [4.59, 3.25, 16.17], [4.22, 6.82, 23.16], [10.21, 3.4, 4.68], [6.45, 4.69, 20.06], [6.01, 7.2, 1.41], [10.67, 0.25, 20.26], [4.35, 5.69, 16.02], [3.57, 5.58, 20.64], [9.85, 2.89, 17.25], [1.84, 6.64, 22.14], [5.02, 6.56, 18.44], [5.86, 7.16, 21.19], [0.33, 8.19, 17.07], [2.28, 5.09, 24.08], [2.19, 3.76, 22.04], [0.73, 2.66, 12.16], [6.84, 0.32, 22.99], [6.34, 8.33, 14.11], [8.56, 7.76, 0.16], [0.3, 9.54, 25.07], [3.01, 2.73, 24.76], [5.99, 8.82, 19.08], [8.79, 1.9, 19.09], [3.01, 7.54, 13.89], [7.74, 0.01, 17.73], [0.19, 1.25, 14.43], [5.63, 1.63, 13.14], [10.46, 7.12, 10.28], [5.09, 0.13, 19.32], [3.8, 7.91, 3.62], [7.4, 4.16, 16.98], [0.73, 9.47, 7.48], [7.63, 7.93, 23.01], [2.73, 4.44, 14.24], [1.09, 2.95, 18.93], [3.18, 8.41, 16.6], [9.8, 0.43, 12.17], [6.61, 3.89, 11.37], [6.96, 9.58, 3.63], [10.11, 5.43, 16.59], [2.42, 7.2, 18.63], [5.9, 2.07, 21.14], [1.07, 1.62, 22.93], [9.72, 10.43, 15.97], [10.53, 3.03, 20.94], [5.76, 8.87, 24.08], [2.45, 0.42, 20.79], [0.23, 6.68, 14.24], [9.49, 9.43, 18.67], [5.55, 2.54, 4.36], [5.3, 9.99, 21.66], [1.5, 3.26, 16.27]]}, "run_times": ["r²SCAN relaxation (273 atoms): 41 s on 16 vCPUs (AMD EPYC).", "r²SCAN single point with a search for lower states in the DFT code (273 atoms): 156 s on 16 vCPUs (AMD EPYC).", "HSE06 relaxation (273 atoms): 400 s on 16 vCPUs (AMD EPYC).", "HSE06 single point with a search for lower states in the DFT code (273 atoms): 607 s on 32 vCPUs (AMD EPYC).", "HISS single point with a search for lower states in the DFT code (273 atoms): 625 s on 32 vCPUs (AMD EPYC).", "TASK single point with a search for lower states in the DFT code (273 atoms): 135 s on 16 vCPUs (AMD EPYC)."]}